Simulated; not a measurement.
{"formula": "Cs2LiCrH6", "space_group": "P-3m1", "property": "effective masses", "method": {"name": "r²SCAN without spin–orbit coupling or phonons, as the bare bands' conductivity masses, averaged over each edge's carriers at 300 K", "program": "The DFT code and BoltzTraP2 26.3.1", "known_error": "We have no test on magnets or on bands as narrow as its holes', whose masses depend strongly on the functional, and whose real carriers often hop as small polarons."}, "notes": ["A carrier's mass is the harmonic mean over directions.", "The distance to the next band is the least at one k-point, among the states within 0.1 eV of the edge.", "The masses are averaged over magnetic domains.", "The moments are held in their order, which a real crystal may have lost at 300 K. Another order, even of nearly the same energy, can halve or double a heavy mass.", "Values are capped at 50 mₑ. A heavier mass is only rough, and the interpolation's noise can make it far too light.", "The remaining notes are on the crystal's structure and ground state.", "r²SCAN can choose the wrong magnetic order, or give one to a crystal that really has none."], "caution": "The crystal's structure or ground state is in some doubt; see the notes after the results.", "values": {"electron_mass_mₑ": 1.2, "electron_masses_by_direction_mₑ": {"in the ab plane": 1.5, "along c": 0.93}, "electron_density_of_states_mass_mₑ": 2.6, "effective_density_of_conduction_states_at_300_K_per_cm3": 1e+20, "distance_to_the_next_conduction_band_of_its_spin_eV": 0.14, "hole_mass_mₑ": "over 50", "hole_masses_by_direction_mₑ": {"in the ab plane": "over 50", "along c": "over 50"}, "hole_density_of_states_mass_mₑ": 34, "effective_density_of_valence_states_at_300_K_per_cm3": 5e+21, "distance_to_the_next_valence_band_of_its_spin_eV": 0.0}, "structure": {"cell": {"a": 6.257, "c": 5.012}, "sites": [["Cs", "2d", "1/3", "2/3", 0.2352], ["Li", "1a", 0, 0, 0], ["Cr", "1b", 0, 0, 0.5], ["H", "6i", 0.1274, 0.8726, 0.7139]], "relaxed_in": "r²SCAN", "starting_structure": "a guess, made by putting other elements into another crystal's structure, and relaxing or resizing it with learned potentials"}, "ground_state": {"method": "r²SCAN", "program": "dft", "energy_above_hull_meV_per_atom": 0, "magnetic_order": "antiferromagnetic"}, "notes_on_the_results": {"notes": ["Holes: 110 mₑ in the ab plane and 1300 along c, with a harmonic mean of 160. Their density-of-states mass, with all bands and valleys, is 33.9 mₑ. At the edge's own wavevector, the next band of its spin lies 0.02 eV lower. Among the states within 0.1 eV of the edge, that vertical distance falls to zero.", "The magnetic cell is twice as large as the crystal's primitive cell. That folds the bands, so the next band can be the same one, brought from another wavevector.", "The remaining notes are on the crystal's structure and ground state.", "Without a U, the gap in r²SCAN of a compound with moments on an open d shell can be several times too narrow."]}, "run_times": {"this_property": ["r²SCAN single point with band energies, 6 runs (20 atoms, 144 k-points, spin-polarised): from 12 s (bands at 8 k-points) to 28 s (bands at 320 k-points) on 16 vCPUs (AMD EPYC), summing to 2.2 min.", "BoltzTraP2, band interpolation and Boltzmann transport (20 atoms, 12 bands, 577 irreducible k-points): 36 s on 4 vCPUs (AMD EPYC).", "Together these used 37 vCPU-minutes."]}}